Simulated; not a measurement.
{"title": "Ordered monolayers of R–OH (R = octyl) on bare Au(111)", "method": "Plane-wave PAW DFT in VASP 6.6.1, at 0 K with no vibrations. rev-vdW-DF2 relaxed the structures, and r²SCAN+rVV10, optB88-vdW and BEEF-vdW are single points on those. The three vdW-DFs use VASP's recommended PAW datasets at 500 eV, and r²SCAN+rVV10 harder ones at 600 eV. The single points have real-space projectors, a dipole correction and on a metal a finer mesh of k-points than the relaxations. Smearing is Gaussian, of 0.15 eV on a metal and otherwise 0.03, and energies are extrapolated to none. At each density, rigid molecules with extended chains were packed from random starts, the learned potential PET-MAD-S with D3 relaxed and varied the best of those, and DFT relaxed the lowest few. The free molecule is the lowest of up to four conformers, with its chain extended.", "known_errors": "This kind of calculation missed our marks against measured monolayers, each of which was compared at its measured density, or else at the one with the lowest energy per molecule. For 33 layers the change of work function was off by 0.5 to 0.6 eV (69 to 87%, by the functional), mostly too negative, which is about as poor as guessing one value. Only 8 of those were measured from a clean face, and there rev-vdW-DF2 was off by 0.4 eV (56%). The tilts of 22 were off by 23° (109%), mostly too large. The thicknesses of 13 were off by 18%, and the densities of 18 by 19%, both mostly too small. The energies are unchecked. A second, harder search of 55 random layers found a packing over 0.1 eV lower for 3 of them, by up to 0.3 eV (16%). It moved their changes of work function, which depend strongly on the packing, by about 0.14 eV (12%) on average, and by up to 1.6 eV. Finer k-points moved 16 layers' energies by at most 0.02 eV (0.3% on average). The layer is a perfect crystal with at most three molecules in its cell, on a flat face. So small a cell can space the heads unevenly, which overstates a layer's crowding. A real layer has disordered chains, domains and pinholes, and may rebuild the face, as thiolates do on Cu, Ag and Au by binding adatoms. The search started from the stated form of the head, with acidic protons free to move, so another form may be lower. No barrier to forming the layer, or to its falling apart, was calculated. The energies leave out the entropy that a gas loses on binding, and any solvent, so they don't by themselves say which density forms. ", "face": {"name": "bare Au(111)", "made": "The slab was cut from the bulk crystal, with 4 atomic layers. The lowest 2 are held at the bulk's places. It keeps the lattice constants of r²SCAN+rVV10, and was relaxed again in each layer's own cell.", "caveat": "The slab lacks the real face's herringbone reconstruction."}, "molecule": {"formula": "C₈H₁₈O", "smiles": "OCCCCCCCC", "R": "octyl"}, "equation": "R–OH → RO* + ½ H₂", "notation": "* marks what is on the face, and a negative energy is downhill from the clean face and the gas. A tilt is from the face's normal, and the thickness runs from the clean face's highest atom to each molecule's highest, both other than H, and is averaged over the cell's molecules. The change of work function is that of the vacuum level over the face, against that under the slab.", "layers": [{"molecules_per_nm²": 5.49, "area_per_molecule_Å²": 18.2, "molecules_in_the_cell": 2, "k_points": "6×9", "energy_of_the_equation_per_molecule_eV": {"rev-vdW-DF2": 0.24, "r²SCAN+rVV10": 0.19, "optB88-vdW": -0.06, "BEEF-vdW": 0.79}, "energy_per_area_in_rev-vdW-DF2_eV_per_nm²": 1.3, "change_of_work_function_eV": {"rev-vdW-DF2": -0.75, "r²SCAN+rVV10": -0.58, "optB88-vdW": -0.7, "BEEF-vdW": -0.5}, "work_function_of_the_clean_slab_eV": {"rev-vdW-DF2": 5.48, "r²SCAN+rVV10": 5.28, "optB88-vdW": 5.49, "BEEF-vdW": 5.37}, "tilt_of_each_tail_degrees": [26, 24], "thickness_Å": 10.8, "gauche_bonds_within_the_cell's_tails": 0, "each_molecule's_bonds_to_the_face_Å": ["O–Au 2.29, O–Au 2.31, O–Au 2.34", "O–Au 2.12"], "packings_relaxed_with_the_potential": 80, "DFT's_other_packings_above_it_eV_per_molecule": [0.05, 0.06]}, {"molecules_per_nm²": 4.58, "area_per_molecule_Å²": 21.8, "molecules_in_the_cell": 1, "k_points": "9×9", "energy_of_the_equation_per_molecule_eV": {"rev-vdW-DF2": 0.23, "r²SCAN+rVV10": 0.19, "optB88-vdW": -0.09, "BEEF-vdW": 0.66}, "energy_per_area_in_rev-vdW-DF2_eV_per_nm²": 1.0, "change_of_work_function_eV": {"rev-vdW-DF2": -0.84, "r²SCAN+rVV10": -0.7, "optB88-vdW": -0.78, "BEEF-vdW": -0.61}, "work_function_of_the_clean_slab_eV": {"rev-vdW-DF2": 5.44, "r²SCAN+rVV10": 5.25, "optB88-vdW": 5.46, "BEEF-vdW": 5.34}, "tilt_of_each_tail_degrees": [39], "thickness_Å": 9.5, "gauche_bonds_within_the_cell's_tails": 0, "each_molecule's_bonds_to_the_face_Å": ["O–Au 2.27, O–Au 2.29"], "packings_relaxed_with_the_potential": 53, "DFT's_other_packings_above_it_eV_per_molecule": [0.03, 0.06]}, {"molecules_per_nm²": 3.92, "area_per_molecule_Å²": 25.5, "molecules_in_the_cell": 2, "k_points": "4×9", "energy_of_the_equation_per_molecule_eV": {"rev-vdW-DF2": 0.29, "r²SCAN+rVV10": 0.24, "optB88-vdW": 0.01, "BEEF-vdW": 0.78}, "energy_per_area_in_rev-vdW-DF2_eV_per_nm²": 1.1, "change_of_work_function_eV": {"rev-vdW-DF2": -0.77, "r²SCAN+rVV10": -0.64, "optB88-vdW": -0.72, "BEEF-vdW": -0.56}, "work_function_of_the_clean_slab_eV": {"rev-vdW-DF2": 5.49, "r²SCAN+rVV10": 5.3, "optB88-vdW": 5.51, "BEEF-vdW": 5.39}, "tilt_of_each_tail_degrees": [49, 48], "thickness_Å": 8.5, "gauche_bonds_within_the_cell's_tails": 0, "each_molecule's_bonds_to_the_face_Å": ["O–Au 2.25, O–Au 2.31", "O–Au 2.27, O–Au 2.28"], "packings_relaxed_with_the_potential": 80, "DFT's_other_packings_above_it_eV_per_molecule": [0.01, 0.03]}], "between_the_densities": {"molecules_per_nm²_with_the_lowest_energy_per_molecule": {"rev-vdW-DF2": 4.58, "r²SCAN+rVV10": 5.49, "optB88-vdW": 4.58, "BEEF-vdW": 4.58}, "one_density_is_within_0.05_eV_of_the_lowest_in_every_method": true, "energy_of_each_added_molecule_eV": {"from 3.92 to 4.58 per nm²": {"rev-vdW-DF2": -0.2, "r²SCAN+rVV10": -0.1, "optB88-vdW": -0.7, "BEEF-vdW": -0.1}, "from 4.58 to 5.49 per nm²": {"rev-vdW-DF2": 0.3, "r²SCAN+rVV10": 0.2, "optB88-vdW": 0.1, "BEEF-vdW": 1.5}}, "note": "An added molecule's energy is a small difference between two layers, which magnifies their errors several times."}, "structure_of_one_layer": {"molecules_per_nm²": 4.58, "cell_Å": [[-0.0, 5.022, 0.0], [-4.349, -2.511, 0.0], [0.0, 0.0, 36.0]], "atoms_Å": ["Au -2.90 1.67 1.00 held", "Au -1.45 0.84 3.37 held", "Au -0.01 0.01 5.74", "Au -2.85 1.64 8.02", "Au -1.45 -0.84 1.00 held", "Au 0.00 3.35 3.37 held", "Au -2.91 -0.03 5.76", "Au -1.41 -0.94 8.23", "Au 0.00 1.67 1.00 held", "Au -2.90 -1.67 3.37 held", "Au -1.43 2.54 5.77", "Au 0.12 1.68 8.19", "O -0.55 0.35 9.91", "C -1.31 0.99 10.93", "C -0.44 2.02 11.63", "C -1.04 2.58 12.92", "C -0.09 3.56 13.62", "C -0.64 4.12 14.93", "C 0.33 5.07 15.63", "C -0.19 5.60 16.97", "C 0.80 6.54 17.66", "H -2.23 1.47 10.53", "H -1.64 0.21 11.65", "H -0.23 2.85 10.93", "H 0.54 1.55 11.85", "H -1.27 1.75 13.62", "H -2.00 3.08 12.71", "H 0.87 3.06 13.81", "H 0.14 4.40 12.93", "H -1.60 4.64 14.75", "H -0.88 3.28 15.61", "H 1.30 4.56 15.79", "H 0.56 5.93 14.96", "H -1.15 6.12 16.81", "H -0.41 4.74 17.63", "H 1.75 6.03 17.88", "H 1.03 7.41 17.03", "H 0.40 6.91 18.62"]}, "run_times": ["rev-vdW-DF2 relaxation of a molecule in VASP, with the learned potential PET-MAD-S choosing the steps, 2 runs (27 atoms): 233 to 370 s each on 32 vCPUs (AMD EPYC).", "single points of a molecule in VASP, in rev-vdW-DF2, optB88-vdW, BEEF-vdW (27 atoms): 374 s on 32 vCPUs (AMD EPYC).", "single points of a molecule in VASP, in r²SCAN+rVV10 (27 atoms): 314 s on 32 vCPUs (Intel Xeon).", "rev-vdW-DF2 relaxation of a molecule in VASP, with the learned potential PET-MAD-S choosing the steps (2 atoms): 160 s on 8 vCPUs (AMD EPYC).", "single points of a molecule in VASP, in rev-vdW-DF2, optB88-vdW, BEEF-vdW (2 atoms): 206 s on 8 vCPUs (AMD EPYC).", "single points of a molecule in VASP, in r²SCAN+rVV10 (2 atoms): 183 s on 8 vCPUs (AMD EPYC).", "search over packings with the learned potential PET-MAD-S and D3, 2 runs (72 to 80 atoms): 244 to 339 s each on 32 vCPUs (AMD EPYC, Intel Xeon).", "rev-vdW-DF2 relaxation in VASP, with the learned potential PET-MAD-S choosing the steps, 6 runs (72 to 80 atoms): 1,182 to 2,744 s each on 32 vCPUs (AMD EPYC, Intel Xeon).", "rev-vdW-DF2 relaxation in VASP, with the learned potential PET-MAD-S choosing the steps, 10 runs (12 to 38 atoms): 606 to 2,337 s each on 16 vCPUs (AMD EPYC, Intel Xeon).", "single points in VASP, in rev-vdW-DF2, optB88-vdW, BEEF-vdW, 3 runs (72 to 80 atoms): 1,205 to 1,607 s each on 32 vCPUs (AMD EPYC, Intel Xeon).", "single points in VASP, in r²SCAN+rVV10, 6 runs (12 to 80 atoms): 898 to 4,531 s each on 32 vCPUs (AMD EPYC, Intel Xeon).", "single points in VASP, in rev-vdW-DF2, with spin, 2 runs (72 to 80 atoms): 596 to 649 s each on 32 vCPUs (AMD EPYC).", "single points in VASP, in rev-vdW-DF2, optB88-vdW, BEEF-vdW, 5 runs (12 to 38 atoms): 1,056 to 2,278 s each on 16 vCPUs (AMD EPYC).", "search over packings with the learned potential PET-MAD-S and D3 (38 atoms): 130 s on 16 vCPUs (Intel Xeon).", "single points in VASP, in rev-vdW-DF2, with spin (38 atoms): 1,068 s on 16 vCPUs (Intel Xeon)."]}